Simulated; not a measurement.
{"series": "The (110) films of MoSi2 (C11b), with N on the upper face", "what_changes": "the thickness", "about": "These values are gathered from the members' own records, and the series may have further members that aren't given here. A pair of members is compared in the methods that have both. The methods disagree on it if two put it in opposite orders, each by more than any stated margin, and it's otherwise too close to tell if one is within that margin. Signs are counted likewise. A percentage is null where the mean size is within the margin. Agreement between methods doesn't show that they're right.", "quantities": [{"quantity": "the ballistic conductance per area along [1-1-1], in 1/(fΩ m²)", "methods_and_checks": ["Plane-wave DFT in VASP, for perfect, free-standing cuts through the crystal, relaxed in r²SCAN, and scaled to each other method's lattice. The cover has one atom in each repeat of the bare film, or 5.6 per nm². It's perfectly ordered, so it changes the bands but scatters nothing. Its atoms lie 4.5 Å apart, in rows that are 3.9 Å apart and run at 60° to [1-1-1] and 60° to [1-10]. Sizes are nominal. The ballistic conductance counts the open channels at 300 K, and isn't a resistivity. It hasn't been checked against measurements."], "members": [{"member": "0.68 nm, of Mo3NSi6", "r²SCAN": 0.433, "PBEsol": 0.457, "RPBE": 0.443}, {"member": "1.13 nm, of Mo5NSi10", "r²SCAN": 0.271, "PBEsol": 0.291, "RPBE": 0.28}, {"member": "1.81 nm, of Mo8NSi16", "r²SCAN": 0.209, "PBEsol": 0.233, "RPBE": 0.218}, {"member": "2.94 nm, of Mo13NSi26", "r²SCAN": 0.177, "PBEsol": 0.194, "RPBE": 0.182}], "agreement": {"margin": 0.004, "all methods": {"on_each_member's_sign": {"agree": 4, "disagree": 0}, "on_each_pair's_order": {"agree": 6, "disagree": 0}}, "PBEsol against r²SCAN": {"on_each_member's_sign": {"agree": 4, "disagree": 0}, "on_each_pair's_order": {"agree": 6, "disagree": 0}, "mean_difference": 0.0213, "mean_absolute_difference_as_percent_of_the_mean_size": 7.8, "mean_absolute_difference_in_changes_between_members_as_percent_of_their_mean_size": 3.0}, "RPBE against r²SCAN": {"on_each_member's_sign": {"agree": 4, "disagree": 0}, "on_each_pair's_order": {"agree": 6, "disagree": 0}, "mean_difference": 0.00825, "mean_absolute_difference_as_percent_of_the_mean_size": 3.0, "mean_absolute_difference_in_changes_between_members_as_percent_of_their_mean_size": 1.8}}}, {"quantity": "the ballistic conductance per area along [1-10], in 1/(fΩ m²)", "methods_and_checks": ["Plane-wave DFT in VASP, for perfect, free-standing cuts through the crystal, relaxed in r²SCAN, and scaled to each other method's lattice. The cover has one atom in each repeat of the bare film, or 5.6 per nm². It's perfectly ordered, so it changes the bands but scatters nothing. Its atoms lie 4.5 Å apart, in rows that are 3.9 Å apart and run at 60° to [1-1-1] and 60° to [1-10]. Sizes are nominal. The ballistic conductance counts the open channels at 300 K, and isn't a resistivity. It hasn't been checked against measurements."], "members": [{"member": "0.68 nm, of Mo3NSi6", "r²SCAN": 0.381, "PBEsol": 0.388, "RPBE": 0.377}, {"member": "1.13 nm, of Mo5NSi10", "r²SCAN": 0.232, "PBEsol": 0.271, "RPBE": 0.249}, {"member": "1.81 nm, of Mo8NSi16", "r²SCAN": 0.218, "PBEsol": 0.251, "RPBE": 0.226}, {"member": "2.94 nm, of Mo13NSi26", "r²SCAN": 0.155, "PBEsol": 0.176, "RPBE": 0.16}], "agreement": {"margin": 0.003, "all methods": {"on_each_member's_sign": {"agree": 4, "disagree": 0}, "on_each_pair's_order": {"agree": 6, "disagree": 0}}, "PBEsol against r²SCAN": {"on_each_member's_sign": {"agree": 4, "disagree": 0}, "on_each_pair's_order": {"agree": 6, "disagree": 0}, "mean_difference": 0.025, "mean_absolute_difference_as_percent_of_the_mean_size": 10.1, "mean_absolute_difference_in_changes_between_members_as_percent_of_their_mean_size": 15.6}, "RPBE against r²SCAN": {"on_each_member's_sign": {"agree": 4, "disagree": 0}, "on_each_pair's_order": {"agree": 6, "disagree": 0}, "mean_difference": 0.0065, "mean_absolute_difference_as_percent_of_the_mean_size": 3.4, "mean_absolute_difference_in_changes_between_members_as_percent_of_their_mean_size": 9.5}}}, {"quantity": "the adsorption energy over half a molecule, in eV", "methods_and_checks": ["Plane-wave DFT in VASP, for perfect, free-standing cuts through the crystal, relaxed in r²SCAN, and scaled to each other method's lattice. The cover has one atom in each repeat of the bare film, or 5.6 per nm². It's perfectly ordered, so it changes the bands but scatters nothing. Its atoms lie 4.5 Å apart, in rows that are 3.9 Å apart and run at 60° to [1-1-1] and 60° to [1-10]. Sizes are nominal. The ballistic conductance counts the open channels at 300 K, and isn't a resistivity. It hasn't been checked against measurements."], "members": [{"member": "0.68 nm, of Mo3NSi6", "r²SCAN": -0.7, "PBEsol": -0.7, "RPBE": -0.26}, {"member": "1.13 nm, of Mo5NSi10", "r²SCAN": -0.63, "PBEsol": -0.64, "RPBE": -0.21}, {"member": "1.81 nm, of Mo8NSi16", "r²SCAN": -0.62, "PBEsol": -0.64, "RPBE": -0.21}, {"member": "2.94 nm, of Mo13NSi26", "r²SCAN": -0.62, "PBEsol": -0.63, "RPBE": -0.2}], "agreement": {"margin": 0.03, "all methods": {"on_each_member's_sign": {"agree": 4, "disagree": 0}, "on_each_pair's_order": {"agree": 3, "disagree": 0, "too_close_to_tell": 3}}, "PBEsol against r²SCAN": {"on_each_member's_sign": {"agree": 4, "disagree": 0}, "on_each_pair's_order": {"agree": 3, "disagree": 0, "too_close_to_tell": 3}, "mean_difference": -0.01, "mean_absolute_difference_as_percent_of_the_mean_size": 1.6, "mean_absolute_difference_in_changes_between_members_as_percent_of_their_mean_size": 24.0}, "RPBE against r²SCAN": {"on_each_member's_sign": {"agree": 4, "disagree": 0}, "on_each_pair's_order": {"agree": 3, "disagree": 0, "too_close_to_tell": 3}, "mean_difference": 0.422, "mean_absolute_difference_as_percent_of_the_mean_size": 65.8, "mean_absolute_difference_in_changes_between_members_as_percent_of_their_mean_size": 36.0}}}]}